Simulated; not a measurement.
{"material": "R-3m RbLaSe₂(10-14) on P-3m1 ZrS₂(0001)", "family": "junctions of semiconductors and insulators", "design": {"substrate": "ZrS2", "film": "RbLaSe2", "fit": 1}, "method": "One abrupt interface between two stoichiometric slabs in vacuum, at 0 K, with the film strained to the substrate. Indices are on the axes of each space group's standard setting. Each crystal was relaxed beforehand in r²SCAN+rVV10 in VASP. The learned potential PET-MAD ranked its faces and endings, and with D3 chose the arrangement, and but for magnetic metals and some other magnets set the film's thinning and inner displacements and each slab's far face, which DFT holds as they are. r²SCAN+rVV10 in our DFT code (PAW, 480 eV, dipole correction) relaxed up to 6 Å on each side of the interface, and the same atoms of each slab alone, for up to three pairs of endings. The values are those of the pair with the highest work of separation less the cost of its two cuts, which is the potential's less what the bare slabs gain in DFT. Band edges are those of the unstrained bulk crystals in HSE06, plus any spin–orbit shift from r²SCAN in VASP, lined up by the atoms' potentials in each slab's middle, and followed to the interface along any field there.", "check_against_measurements": {"summary": "The valence offsets were compared with published measurements on 103 pairs, whatever face was measured, and the conduction offsets on 40, many of them derived from measured gaps. They were 0.91 and 0.93 eV off (root mean square). Half of the valence offsets were within 0.38 eV, but 19 missed by over 1 eV, and the worst by 3.9 eV. Sorted afterwards, those with a face that is said to be made neutral by a partly filled plane, or with a warning of a field, did no better than predicting no change, and those with a gap of over 6 eV were about 1.2 eV off. The work and the dipole are unchecked. About a fifth of the library was added after this comparison: most of its magnets, ordered alloys and semimetals, every crystal of over 24 atoms, and those with Pr, Nd or a noble gas.", "properties": {"valence offset": {"bar": "missed, with a mean error in a change of 0.92 eV, against a bar of 0.35 and 1.76 for predicting no change", "least_change_taken_as_resolved": "0.95 eV"}, "conduction offset": {"bar": "missed, with a mean error in a change of 0.70 eV, against a bar of 0.35 and 1.42 for predicting no change", "least_change_taken_as_resolved": "0.95 eV"}}}, "known_limit": "Our DFT code often warns that a k-mesh, which is shifted off Γ, lacks the crystal's symmetry. For 107 bulk crystals with that warning, the HSE06 gaps were within 0.1 eV of VASP's. Its effect on the slabs is untested.", "warnings": ["Nothing tests how far the two crystals would react in time, or whether this interface could be grown. Other faces, endings or oxygen contents can give very different values."], "substrate": {"formula": "ZrS2", "space_group": "P-3m1", "lattice_lengths_A": [3.678, 3.678, 5.856], "face": "(0001)", "cells_in_the_ending": 1, "outer_planes_before_relaxing": "S, Zr at 1.4 Å, S at 2.9 Å", "on_the_relaxed_bare_face": "each element's outermost atom lies at a depth of 0.0 Å for S and 1.4 Å for Zr", "hse06_gap_eV": 1.67, "r2scan_rvv10_gap_without_spin_orbit_coupling_eV": 1.17, "spin_orbit_coupling_included": true, "bare_ionisation_energy_eV": 6.84, "bare_electron_affinity_eV": 5.17}, "film": {"formula": "RbLaSe2", "space_group": "R-3m", "lattice_lengths_A": [4.443, 4.443, 23.658], "face": "(10-14)", "cells_in_the_ending": 1, "outer_planes_before_relaxing": "RbLaSe, Se at 0.4 Å", "on_the_relaxed_bare_face": "each element's outermost atom lies at a depth of 0.0 Å for Se, 0.0 Å for Rb and 0.3 Å for La", "note": "The lattice lengths are the unstrained crystal's, and the bare levels the strained film's.", "hse06_gap_eV": 2.87, "r2scan_rvv10_gap_without_spin_orbit_coupling_eV": 2.58, "spin_orbit_coupling_included": true, "bare_ionisation_energy_eV": 5.08, "bare_electron_affinity_eV": 2.21}, "fit": "3 cells of RbLaSe₂(10-14) on 11 of ZrS₂(0001), with [20-2-1] along [5-4-10], in 128.9 Å² and 204 atoms; the film is strained by +4.7% and −1.9% in the plane and −0.4% along its normal", "values": {"valence_offset_eV": 1.1, "conduction_offset_eV": 2.3, "work_of_separation_J_per_m2": 0.34, "shortest_distance_across_A": 3.39, "interface_dipole_eV": -0.66, "alignment": "staggered (type II), with the lower conduction edge in ZrS₂ and the higher valence edge in RbLaSe₂"}, "standard_errors": {}, "definitions": {"valence_offset_eV": "The film's valence edge less the substrate's.", "conduction_offset_eV": "The film's conduction edge less the substrate's.", "work_of_separation_J_per_m2": "The energy to part the interface into two relaxed slabs, with the film still strained.", "shortest_distance_across_A": "The shortest distance between an atom of the substrate and one of the film.", "interface_dipole_eV": "How far joining raises the film's levels against the substrate's, from where a common vacuum level puts them."}, "search": ["the learned potential PET-MAD, with D3's dispersion, relaxed 32 placings, and has a work of separation of 0.52 J/m² for this one", "ZrS₂ ends, before relaxing and in one cell of its face, in S, Zr at 1.4 Å, S at 2.9 Å", "RbLaSe₂ ends, before relaxing and in one cell of its face, in RbLaSe, Se at 0.4 Å"], "other_endings": [], "bonding": "shortest distance across 3.39 Å (Rb–S, the film's atom first); contacts within 1.17 times their covalent radii and 0.7 Å of both atoms' shortest: Rb–S 3.9 per nm² at 3.39–3.54 Å, La–S 2.3 per nm² at 3.52–3.53 Å", "structure": {"cell_A": [[-1.839, 9.555, 0.0], [-12.873, -3.185, 0.0], [0.0, 0.0, 53.76]], "symbols": "S Zr S S Zr S S Zr S S Zr S S Zr S S Zr S S Zr S S Zr S S Zr S S Zr S S Zr S S Zr S S Zr S S Zr S S Zr S S Zr S S Zr S S Zr S S Zr S S Zr S S Zr S S Zr S S Zr S S Zr S S Zr S S Zr S S Zr S S Zr S S Zr S S Zr S S Zr S S Zr S S Zr S S Zr S S Zr S S Zr S S Zr S S Zr S S Zr S S Zr S S Zr S S Zr S S Zr S S Zr S Se Rb La Se Se Rb La Se Se Rb La Se Se Rb La Se Se Rb La Se Se Rb La Se Se Rb La Se Se Rb La Se Se Rb La Se Se Rb La Se Se Rb La Se Se Rb La Se Se Rb La Se Se Rb La Se Se Rb La Se Se Rb La Se Se Rb La Se Se Rb La Se", "substrate_atoms": 132, "positions_from_the_learned_potential_A": [[-9.2, 1.05, 7.08], [-11.04, -0.01, 8.52], [-11.03, 2.12, 9.95], [-9.19, 1.06, 12.87], [-11.03, -0.0, 14.32], [-11.03, 2.12, 15.76], [-9.19, 1.06, 18.73], [-11.03, -0.0, 20.17], [-11.03, 2.12, 21.61], [-9.2, 1.1, 24.52], [-11.05, 0.02, 25.9], [-11.08, 2.13, 27.4], [-11.03, 4.24, 7.08], [-12.88, 3.17, 8.52], [-12.87, 5.3, 9.95], [-11.03, 4.25, 12.87], [-12.87, 3.19, 14.32], [-12.87, 5.31, 15.76], [-11.03, 4.25, 18.73], [-12.87, 3.19, 20.17], [-12.87, 5.31, 21.61], [-11.01, 4.26, 24.52], [-12.88, 3.21, 25.89], [-12.9, 5.31, 27.37], [-5.52, 1.05, 7.08], [-7.36, -0.01, 8.52], [-7.36, 2.12, 9.95], [-5.52, 1.06, 12.87], [-7.36, -0.0, 14.32], [-7.36, 2.12, 15.76], [-5.52, 1.06, 18.73], [-7.36, -0.0, 20.17], [-7.36, 2.12, 21.61], [-5.53, 1.1, 24.57], [-7.39, 0.01, 25.95], [-7.37, 2.11, 27.48], [-7.36, 4.24, 7.08], [-9.2, 3.17, 8.52], [-9.19, 5.3, 9.95], [-7.36, 4.25, 12.87], [-9.19, 3.19, 14.32], [-9.19, 5.31, 15.76], [-7.36, 4.25, 18.73], [-9.19, 3.19, 20.17], [-9.19, 5.31, 21.61], [-7.35, 4.26, 24.6], [-9.2, 3.2, 25.99], [-9.24, 5.33, 27.44], [-9.2, 7.42, 7.08], [-11.04, 6.36, 8.52], [-9.19, -1.07, 9.95], [-9.19, 7.43, 12.87], [-11.03, 6.37, 14.32], [-9.19, -1.06, 15.76], [-9.19, 7.43, 18.73], [-11.03, 6.37, 20.17], [-9.19, -1.06, 21.61], [-9.2, 7.44, 24.55], [-11.07, 6.39, 25.95], [-9.25, -1.03, 27.41], [-1.84, 1.05, 7.08], [-3.68, -0.01, 8.52], [-3.68, 2.12, 9.95], [-1.84, 1.06, 12.87], [-3.68, -0.0, 14.32], [-3.68, 2.12, 15.76], [-1.84, 1.06, 18.73], [-3.68, -0.0, 20.17], [-3.68, 2.12, 21.61], [-1.87, 1.07, 24.52], [-3.69, 0.01, 25.96], [-3.64, 2.12, 27.45], [-3.68, 4.24, 7.08], [-5.52, 3.17, 8.52], [-5.52, 5.3, 9.95], [-3.68, 4.25, 12.87], [-5.52, 3.19, 14.32], [-5.52, 5.31, 15.76], [-3.68, 4.25, 18.73], [-5.52, 3.19, 20.17], [-5.52, 5.31, 21.61], [-3.72, 4.25, 24.56], [-5.52, 3.19, 26.03], [-5.51, 5.35, 27.47], [-5.52, 7.42, 7.08], [-7.36, 6.36, 8.52], [-5.52, -1.07, 9.95], [-5.52, 7.43, 12.87], [-7.36, 6.37, 14.32], [-5.52, -1.06, 15.76], [-5.52, 7.43, 18.73], [-7.36, 6.37, 20.17], [-5.52, -1.06, 21.61], [-5.56, 7.44, 24.55], [-7.38, 6.39, 26.01], [-5.56, -1.03, 27.45], [-11.03, -2.13, 7.08], [-1.84, 9.54, 8.52], [-12.87, -1.07, 9.95], [-11.03, -2.12, 12.87], [0.0, 0.0, 14.32], [-12.87, -1.06, 15.76], [-11.03, -2.12, 18.73], [0.0, 0.0, 20.17], [-12.87, -1.06, 21.61], [-11.05, -2.11, 24.51], [-0.02, 0.01, 25.93], [-12.87, -1.04, 27.4], [-12.87, 1.05, 7.08], [-1.84, 3.17, 8.52], [-1.84, 5.3, 9.95], [-12.87, 1.06, 12.87], [-1.84, 3.19, 14.32], [-1.84, 5.31, 15.76], [-12.87, 1.06, 18.73], [-1.84, 3.19, 20.17], [-1.84, 5.31, 21.61], [-12.9, 1.07, 24.48], [-1.84, 3.2, 25.93], [-1.83, 5.33, 27.38], [-1.84, 7.42, 7.08], [-3.68, 6.36, 8.52], [-3.68, 8.49, 9.95], [-1.84, 7.43, 12.87], [-3.68, 6.37, 14.32], [-3.68, 8.49, 15.76], [-1.84, 7.43, 18.73], [-3.68, 6.37, 20.17], [-3.68, 8.49, 21.61], [-1.87, 7.45, 24.5], [-3.68, 6.4, 25.94], [-3.68, 8.51, 27.41], [-3.1, 4.35, 46.68], [-5.7, 6.63, 46.62], [-4.81, 1.94, 46.31], [-2.2, 0.41, 46.34], [-4.78, 1.75, 43.42], [-3.1, 5.06, 43.33], [-2.17, 0.23, 43.35], [-5.7, 7.24, 43.17], [-2.17, 0.2, 40.31], [-4.79, 2.4, 40.13], [-5.71, 7.18, 40.13], [-3.12, 5.67, 39.95], [-5.74, 7.09, 37.1], [-2.24, 0.8, 36.92], [-3.15, 5.58, 36.92], [-4.85, 3.01, 36.73], [-3.17, 5.55, 33.94], [-5.81, 7.72, 33.74], [-4.84, 2.97, 33.66], [-2.24, 1.51, 33.57], [-4.84, 2.85, 30.77], [-7.43, 5.07, 30.33], [-6.49, 0.26, 30.56], [-5.72, 8.48, 30.58], [-11.69, 2.22, 46.68], [-14.29, 4.51, 46.62], [-13.39, -0.18, 46.31], [-10.78, -1.71, 46.34], [-13.37, -0.37, 43.42], [-11.68, 2.93, 43.33], [-10.75, -1.9, 43.35], [-14.28, 5.12, 43.17], [-10.75, -1.92, 40.31], [-13.37, 0.28, 40.13], [-14.29, 5.06, 40.13], [-11.7, 3.55, 39.95], [-14.32, 4.97, 37.1], [-10.82, -1.32, 36.92], [-11.73, 3.46, 36.92], [-13.44, 0.88, 36.73], [-11.74, 3.43, 33.93], [-14.37, 5.62, 33.73], [-13.43, 0.85, 33.64], [-10.83, -0.63, 33.57], [-13.4, 0.73, 30.74], [-3.2, 6.16, 30.32], [-2.2, 1.33, 30.54], [-14.32, 6.33, 30.55], [-7.4, 3.28, 46.68], [-9.99, 5.57, 46.62], [-9.1, 0.88, 46.31], [-6.49, -0.65, 46.34], [-9.08, 0.69, 43.42], [-7.39, 4.0, 43.33], [-6.46, -0.84, 43.35], [-9.99, 6.18, 43.17], [-6.46, -0.86, 40.31], [-9.08, 1.34, 40.13], [-10.0, 6.12, 40.13], [-7.41, 4.61, 39.95], [-10.03, 6.03, 37.1], [-6.53, -0.26, 36.92], [-7.44, 4.52, 36.92], [-9.15, 1.95, 36.73], [-7.46, 4.49, 33.94], [-10.1, 6.66, 33.74], [-9.14, 1.9, 33.65], [-6.53, 0.44, 33.58], [-9.12, 1.75, 30.76], [-11.7, 4.01, 30.28], [-10.78, -0.82, 30.56], [-10.0, 7.39, 30.58]], "relaxed_positions_A": [[-9.2, 1.05, 7.08], [-11.04, -0.01, 8.52], [-11.03, 2.12, 9.95], [-9.19, 1.06, 12.87], [-11.03, 0.0, 14.32], [-11.03, 2.12, 15.76], [-9.19, 1.06, 18.73], [-11.03, 0.0, 20.17], [-11.03, 2.12, 21.61], [-9.2, 1.1, 24.57], [-11.05, 0.01, 25.97], [-11.07, 2.12, 27.45], [-11.03, 4.24, 7.08], [-12.88, 3.17, 8.52], [-12.87, 5.3, 9.95], [-11.03, 4.25, 12.87], [-12.87, 3.19, 14.32], [-12.87, 5.31, 15.76], [-11.03, 4.25, 18.73], [-12.87, 3.19, 20.17], [-12.87, 5.31, 21.61], [-11.01, 4.25, 24.56], [-12.88, 3.21, 25.96], [-12.9, 5.32, 27.41], [-5.52, 1.05, 7.08], [-7.36, -0.01, 8.52], [-7.36, 2.12, 9.95], [-5.52, 1.06, 12.87], [-7.36, 0.0, 14.32], [-7.36, 2.12, 15.76], [-5.52, 1.06, 18.73], [-7.36, 0.0, 20.17], [-7.36, 2.12, 21.61], [-5.53, 1.09, 24.6], [-7.38, 0.0, 26.02], [-7.37, 2.12, 27.51], [-7.36, 4.24, 7.08], [-9.2, 3.17, 8.52], [-9.19, 5.3, 9.95], [-7.36, 4.25, 12.87], [-9.19, 3.19, 14.32], [-9.19, 5.31, 15.76], [-7.36, 4.25, 18.73], [-9.19, 3.19, 20.17], [-9.19, 5.31, 21.61], [-7.35, 4.26, 24.62], [-9.21, 3.19, 26.04], [-9.24, 5.33, 27.47], [-9.2, 7.42, 7.08], [-11.04, 6.36, 8.52], [-9.19, -1.07, 9.95], [-9.19, 7.43, 12.87], [-11.03, 6.37, 14.32], [-9.19, -1.06, 15.76], [-9.19, 7.43, 18.73], [-11.03, 6.37, 20.17], [-9.19, -1.06, 21.61], [-9.21, 7.44, 24.58], [-11.07, 6.38, 25.98], [-9.23, -1.05, 27.45], [-1.84, 1.05, 7.08], [-3.68, -0.01, 8.52], [-3.68, 2.12, 9.95], [-1.84, 1.06, 12.87], [-3.68, 0.0, 14.32], [-3.68, 2.12, 15.76], [-1.84, 1.06, 18.73], [-3.68, 0.0, 20.17], [-3.68, 2.12, 21.61], [-1.87, 1.07, 24.55], [-3.7, 0.01, 26.01], [-3.65, 2.13, 27.47], [-3.68, 4.24, 7.08], [-5.52, 3.17, 8.52], [-5.52, 5.3, 9.95], [-3.68, 4.25, 12.87], [-5.52, 3.19, 14.32], [-5.52, 5.31, 15.76], [-3.68, 4.25, 18.73], [-5.52, 3.19, 20.17], [-5.52, 5.31, 21.61], [-3.71, 4.25, 24.58], [-5.53, 3.2, 26.06], [-5.51, 5.34, 27.49], [-5.52, 7.42, 7.08], [-7.36, 6.36, 8.52], [-5.52, -1.07, 9.95], [-5.52, 7.43, 12.87], [-7.36, 6.37, 14.32], [-5.52, -1.06, 15.76], [-5.52, 7.43, 18.73], [-7.36, 6.37, 20.17], [-5.52, -1.06, 21.61], [-5.55, 7.44, 24.58], [-7.39, 6.4, 26.04], [-5.54, -1.04, 27.48], [-11.03, -2.13, 7.08], [-1.84, 9.54, 8.52], [-12.87, -1.07, 9.95], [-11.03, -2.12, 12.87], [0.0, 0.0, 14.32], [-12.87, -1.06, 15.76], [-11.03, -2.12, 18.73], [0.0, 0.0, 20.17], [-12.87, -1.06, 21.61], [-11.05, -2.11, 24.54], [-0.02, 0.01, 25.97], [-12.88, -1.05, 27.43], [-12.87, 1.05, 7.08], [-1.84, 3.17, 8.52], [-1.84, 5.3, 9.95], [-12.87, 1.06, 12.87], [-1.84, 3.19, 14.32], [-1.84, 5.31, 15.76], [-12.87, 1.06, 18.73], [-1.84, 3.19, 20.17], [-1.84, 5.31, 21.61], [-12.88, 1.07, 24.53], [-1.84, 3.2, 25.97], [-1.83, 5.32, 27.42], [-1.84, 7.42, 7.08], [-3.68, 6.36, 8.52], [-3.68, 8.49, 9.95], [-1.84, 7.43, 12.87], [-3.68, 6.37, 14.32], [-3.68, 8.49, 15.76], [-1.84, 7.43, 18.73], [-3.68, 6.37, 20.17], [-3.68, 8.49, 21.61], [-1.86, 7.44, 24.53], [-3.69, 6.4, 25.98], [-3.68, 8.5, 27.44], [-3.11, 4.38, 46.68], [-5.71, 6.66, 46.63], [-4.82, 1.97, 46.32], [-2.2, 0.44, 46.34], [-4.79, 1.78, 43.42], [-3.11, 5.09, 43.33], [-2.18, 0.26, 43.35], [-5.7, 7.27, 43.17], [-2.17, 0.23, 40.31], [-4.79, 2.43, 40.13], [-5.71, 7.21, 40.13], [-3.12, 5.7, 39.95], [-5.75, 7.13, 37.1], [-2.24, 0.83, 36.92], [-3.16, 5.61, 36.92], [-4.86, 3.04, 36.74], [-3.16, 5.54, 33.88], [-5.78, 7.72, 33.75], [-4.84, 2.99, 33.71], [-2.22, 1.49, 33.54], [-4.84, 2.84, 30.72], [-7.43, 5.05, 30.4], [-6.5, 0.27, 30.61], [-5.72, 8.45, 30.5], [-11.69, 2.25, 46.68], [-14.29, 4.54, 46.63], [-13.4, -0.15, 46.32], [-10.78, -1.68, 46.34], [-13.37, -0.34, 43.42], [-11.69, 2.96, 43.33], [-10.76, -1.87, 43.35], [-14.28, 5.15, 43.17], [-10.75, -1.89, 40.31], [-13.38, 0.31, 40.13], [-14.29, 5.09, 40.13], [-11.7, 3.58, 39.95], [-14.33, 5.0, 37.1], [-10.82, -1.29, 36.92], [-11.74, 3.49, 36.92], [-13.44, 0.91, 36.74], [-11.74, 3.42, 33.88], [-14.36, 5.61, 33.74], [-13.43, 0.88, 33.69], [-10.81, -0.64, 33.55], [-13.4, 0.73, 30.7], [-3.19, 6.15, 30.41], [-2.21, 1.36, 30.6], [-14.32, 6.31, 30.46], [-7.4, 3.32, 46.68], [-10.0, 5.6, 46.63], [-9.11, 0.91, 46.32], [-6.49, -0.62, 46.34], [-9.08, 0.72, 43.42], [-7.4, 4.03, 43.33], [-6.47, -0.81, 43.35], [-9.99, 6.21, 43.17], [-6.46, -0.83, 40.31], [-9.09, 1.37, 40.13], [-10.0, 6.15, 40.13], [-7.41, 4.64, 39.95], [-10.04, 6.06, 37.1], [-6.53, -0.23, 36.92], [-7.45, 4.55, 36.92], [-9.15, 1.98, 36.74], [-7.45, 4.48, 33.88], [-10.07, 6.66, 33.76], [-9.13, 1.93, 33.7], [-6.52, 0.42, 33.55], [-9.12, 1.76, 30.71], [-11.7, 4.01, 30.37], [-10.79, -0.79, 30.61], [-10.01, 7.36, 30.5]], "largest_force_eV_per_A": 0.024}, "run_times": ["structure search with the learned potential PET-MAD and D3 (204 atoms): 247 s on 16 vCPUs (AMD EPYC).", "r²SCAN+rVV10 potentials and edges of a bulk crystal in our DFT code, 2 runs (3 to 4 atoms): 5 to 11 s each on 16 vCPUs (AMD EPYC, Intel Xeon).", "HSE06 band edges of a bulk crystal in our DFT code, 2 runs (3 to 4 atoms): 8 to 10 s each on 16 vCPUs (AMD EPYC).", "r²SCAN+rVV10 relaxation of a slab in our DFT code, 3 runs (72 to 204 atoms): 85 to 834 s each on 16 vCPUs (Intel Xeon).", "r²SCAN+rVV10 single point of a slab in our DFT code, 3 runs (72 to 204 atoms): 80 to 270 s each on 16 vCPUs (Intel Xeon)."]}